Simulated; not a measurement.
{"film": "amorphous In–Zn oxide (In:Zn = 1:2)", "defect": "one F in place of an O", "method": "Plane-wave PAW DFT in our DFT code, at the one k-point (¼, ¼, ¼) and at the film's own fixed lattice. r²SCAN found the structures, with the middle of a smooth cutoff at 330 eV in the searches and then at 540 eV. HSE06, DD-PBE0 and HISS are single points at those structures, at 510 eV. DD-PBE0 has 1/ε∞ = 0.249 of exact exchange, by the film's calculated ε∞, and HISS is a double range-separated hybrid. An even number of electrons was relaxed without spin, and then tested for a lower magnetic state in r²SCAN, but not in the hybrids. \"HSE06, relaxed\" is no single point, but has each structure converged again in HSE06. At each charge DFT relaxed starting structures about the site. Where a first round of those gave a form of the wanted sort, with an even number of electrons, a learned potential proposed more. The lowest form of that sort was taken, which needn't be the lowest in the cell. Where hops were searched, it then settled, step by step, into any lower minimum that it reaches with its charge kept, either over less than 0.2 eV or, if that minimum is no hop away, by a way no higher than its lowest hop. The film wasn't annealed about it. At +1 it's the ion F⁻ at the chosen O's site, or within 2.5 Å of it. At −1, r²SCAN searched for a form that traps two further electrons on metals, of which one lies within 4.2 Å of that site or of the ion. Where there is none, or the level (+1/−1) lies over the conduction edge, it's a shallow donor as far as this search shows, and any such trap is at most metastable. Its starts had the ion at or beside its site, so that form and level are for an ion that has had no time to diffuse away. Parting into a neutral vacancy and a distant ion is often lower, and is estimated apart, where both were calculated. That adds the vacancy's formation energy to that of the added ion that is its cell's lowest in r²SCAN, with no interaction or barrier. Charge 0 wasn't searched, since all three traps of one electron that we tested gave it to the band in a larger cell. A hop moves the defect by over 1.5 Å, or changes which anions are bonded to each other. It keeps its charge all the way, and in r²SCAN has a barrier back of at least 0.15 eV. Ways on which the charge leaves for a band weren't aimed at, and don't count. A move of under 2.5 Å counts only if the ion both loses a metal and gains one. Changing places with an O was hardly searched. A hop may only cross the void that it's in, and leaving that can take several times as much, so the lowest doesn't show how mobile it is. Its hops were aimed at places between the film's atoms. Most leave its own site vacant, though an O may move in. Those by way of a second vacancy, which may be far lower, weren't searched. A hop's barrier is r²SCAN's highest saddle over the start, with no zero-point energy or correction for images. Where it has several, those within 0.1 eV of that one were tested too, and some lower ones, as where its prefactor is large. Its rate adds the waiting time over any of them that lengthens the wait by a quarter or more in some method. An untested one may still be the slowest. A rate is along that one way, and counts no time in any minimum but the start. A hop's end may fall further. A single hop may be undone, so these aren't the activation energies of diffusion. Rates are from harmonic transition-state theory with quantum modes and no thermal expansion, times Skodje and Truhlar's tunnelling factor for a parabolic barrier. A prefactor is one saddle's rate divided by exp(−barrier/kT), so it includes the zero-point energy, which the barrier leaves out. Every method's rate has r²SCAN's prefactor, in which any other mode within 15 cm⁻¹ of zero counts as 15. A hop is a site's lowest of its sort in r²SCAN, even where the defect would sooner ionise. A site has no value where none of that sort was converged, and may have none where its search suggests a lower one, so those that have one needn't be typical. Nor has it one in a method in which the hop is shallow, with a filled level at its start or a counted saddle over the conduction edge or within 0.3 eV of it. Of a site's hops that end with the same sort of bonds among anions, only the lowest counts, and none does where a lower way was left unjoined. Two sites that lead to one form and hop count once. Each quantity is over the sites that have it in all the methods shown, if there are at least four, and a method that lacks over a fifth of its sites isn't shown. Any groups are by the metals about the defect's anion at the start.", "film's_making": "The film is modelled by 7 cubic, periodic and stoichiometric cells of 156 atoms, with no surface and no hydrogen of their own. A learned potential cooled each from a melt, at 10 K/ps from 1,900 to 700 K, at no pressure. 1 more of this film's cells was dropped for beginning to crystallise. r²SCAN relaxed the cells to zero pressure, though a cube keeps a shear stress of about 1 GPa, and aged them: it put a vacancy (neutral, and +2) or a proton at each O, or a hydride beside each metal atom, relaxed, undid that and relaxed again, and kept any form that was over 0.04 eV lower with no O–O or metal–metal bond. A wider search can still find lower ones. A sputtered or ALD film isn't made so, and its structure may differ.", "known_errors": {"hops": "At 14 sites of seven such defects in two compositions, r²SCAN's search was repeated with about twice the starts and paths. Two, of F and Cl in an O's place, found lower starts and hadn't ended. Of the others' 14 lowest barriers, eight stayed within 0.05 eV, and six fell, by 3 to 23%, so a lower hop is often missed. Converged again in cells four times as large, in r²SCAN at the lower cutoff, 13 barriers moved by 0.06 eV (root mean square; 4% of their mean), and one of them by about 20%. Another, which moves 26 atoms, didn't converge there. At the same structures, 94 r²SCAN barriers, none of them O₂'s, differed in VASP by 0.05 eV (root mean square; 4% of their mean), and the oxide ion's by 9%. Against the RPA at the same structures, 131 barriers of F, Cl, N₂ and the oxide ion differed by 8% in r²SCAN, 4% in HSE06, 5% in DD-PBE0 and 14% in HISS (root mean squares, over their mean of 1.3 eV). These defects' prefactors weren't tested, and nor was the harmonic approximation."}, "lab_check": {"hops": "We know of no measured barrier or rate that is surely this defect's, so these values are unchecked."}, "density_g/cm³": 6.17, "sites": "14 in 7 cells, each an O that was chosen at random, apart from its cell's others", "of_which_are_in_a_lower_form_of_their_cell,_to_which_the_defect_led,_and_needn't_be_typical": 3, "sites_at_which_a_hop_was_found,_by_charge": {"+1": 14}, "the barrier of the lowest hop found at charge +1 (F moves to another place), in eV": {"sites": 12, "mean": {"r²SCAN": 1.17, "HSE06": 1.19, "DD-PBE0": 1.19, "HISS": 1.25, "HSE06, relaxed": 1.18}, "standard_deviation": {"r²SCAN": 0.66, "HSE06": 0.7, "DD-PBE0": 0.7, "HISS": 0.75, "HSE06, relaxed": 0.7}, "least": {"r²SCAN": 0.46, "HSE06": 0.39, "DD-PBE0": 0.39, "HISS": 0.28, "HSE06, relaxed": 0.4}, "most": {"r²SCAN": 2.25, "HSE06": 2.4, "DD-PBE0": 2.4, "HISS": 2.47, "HSE06, relaxed": 2.39}, "HSE06's_mean_by_the_metals": {"In2Zn": "1.43 at 3 sites", "InZn2": "1.17 at 5 sites"}}, "log10 of the rate per second of the lowest hop found at charge +1 (F moves to another place), at 100 °C": {"sites": 12, "mean": {"r²SCAN": -2.7, "HSE06": -2.9, "DD-PBE0": -2.9, "HISS": -3.8, "HSE06, relaxed": -2.9}, "standard_deviation": {"r²SCAN": 8.9, "HSE06": 9.3, "DD-PBE0": 9.3, "HISS": 9.9, "HSE06, relaxed": 9.3}}, "log10 of the rate per second of the lowest hop found at charge +1 (F moves to another place), at 250 °C": {"sites": 12, "mean": {"r²SCAN": 1.8, "HSE06": 1.7, "DD-PBE0": 1.7, "HISS": 1.1, "HSE06, relaxed": 1.7}, "standard_deviation": {"r²SCAN": 6.4, "HSE06": 6.6, "DD-PBE0": 6.6, "HISS": 7.0, "HSE06, relaxed": 6.6}}, "log10 of the rate per second of the lowest hop found at charge +1 (F moves to another place), at 400 °C": {"sites": 12, "mean": {"r²SCAN": 4.3, "HSE06": 4.2, "DD-PBE0": 4.2, "HISS": 3.8, "HSE06, relaxed": 4.3}, "standard_deviation": {"r²SCAN": 5.0, "HSE06": 5.2, "DD-PBE0": 5.2, "HISS": 5.4, "HSE06, relaxed": 5.2}}}